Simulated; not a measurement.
{"formula": "RhPd3Ge2", "space_group": "Pmc2_1", "property": "plasma frequency and Fermi velocity", "method": {"name": "r²SCAN", "program": "The DFT code and BoltzTraP2 26.3.1", "known_error": "In our tests on 28 metals, its plasma frequencies missed the measured ones by 13% in the median and were mostly too high, most of all in the magnets Fe and FeSn, at 1.7 and 2.6 times the measured."}, "notes": ["BoltzTraP2 interpolated the bands from 510 irreducible k-points. The sums over the Fermi surface are at 300 K, without spin–orbit coupling. The plasma frequency is Drude's, unscreened. All electrons are taken to have one mean free path λ, which isn't calculated. Correlations that make electrons heavier are left out."], "values": {"plasma_frequency_eV": 3.04, "rms_fermi_velocity_1e5_m_per_s": 4.54, "resistivity_times_mean_free_path_1e-16_ohm_m2": 26.0, "lowest_plasma_frequency_eV": 2.01, "highest_plasma_frequency_eV": 3.83, "resistivity_times_mean_free_path_along_best_axis_1e-16_ohm_m2": 17.3, "resistivity_times_mean_free_path_along_worst_axis_1e-16_ohm_m2": 50.4}, "structure": {"cell": {"a": 3.921, "b": 7.627, "c": 5.911}, "sites": [["Pd", "2a", 0, 0.0723, 0], ["Pd", "2a", 0, 0.313, 0.3933], ["Pd", "2b", 0.5, 0.1815, 0.6869], ["Rh", "2b", 0.5, 0.4274, 0.0716], ["Ge", "2a", 0, 0.3746, 0.8084], ["Ge", "2b", 0.5, 0.1368, 0.2662]], "relaxed_in": "r²SCAN", "starting_structure": "a guess, made by putting other elements into a known structure and scaling its cell"}, "ground_state": {"method": "r²SCAN", "program": "dft", "energy_above_hull_meV_per_atom": 17, "magnetic_order": "none"}, "notes_on_the_results": {"notes": ["The plasma frequency is 3.83 eV along a, 3.00 along c and 2.01 along b, with a root mean square of 3.04. On their own k-mesh, these sums have 0.25 states per eV and atom at the Fermi level.", "The resistivity times λ is 17.3 × 10⁻¹⁶ Ω m² along a, 26.7 along c and 50.4 along b, with a harmonic mean of 26.0."]}, "run_times": {"this_property": ["r²SCAN single point with band energies, 5 runs (12 atoms, 240 k-points): from 10 s (bands at 88 k-points) to 71 s (bands at 320 k-points) on 16 vCPUs, summing to 3.3 min.", "BoltzTraP2, band interpolation and Boltzmann transport, 3 runs (12 atoms, 6 bands): from 3 s (88 irreducible k-points) to 5 s (510 irreducible k-points) on 4 vCPUs (AMD EPYC), summing to 12 s.", "Together these used 54 vCPU-minutes."]}}